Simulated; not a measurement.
{"property": "nucleation of a metal on a surface: a small cluster, flat against heaped", "metal": "Rh", "atoms": 3, "substrate": "hydroxylated monoclinic HfO₂(-111), with 2.3 terminal OH and 2.3 bridging OH per nm²", "series": ["Rh clusters on hydroxylated monoclinic HfO₂(-111), with 2.3 terminal OH and 2.3 bridging OH per nm², by the number of atoms", "Clusters of 3 atoms on hydroxylated monoclinic HfO₂(-111), with 2.3 terminal OH and 2.3 bridging OH per nm², by the metal", "Clusters of 3 Rh atoms, by the substrate"], "slab": "The slab was cut from the bulk crystal, with 3 trilayers, of which the lowest is held. Water was split on it, at places that were sought with the learned potential PET-MAD and ranked in r²SCAN+rVV10. Its back has the same ending, which is held too. Its cell has 126 atoms. A terminal OH can lean over to bridge two Hf at almost no change of energy, so an adsorbate can move it. On the like face of ZrO₂ every OH is bridging.", "method": "Plane-wave PAW DFT, with a dipole correction, a 2×2 k-mesh and 0.03 eV of Gaussian smearing, from which the energies are extrapolated to none. r²SCAN+rVV10 (cutoff 570 eV) chose the structures. PBEsol (510 eV) and rev-vdW-DF2 (510 eV) relaxed those again wherever they give a value, with no wider search. All are on r²SCAN+rVV10's lattice. In the DFT code each final energy had a search for lower electronic states with collinear spins, which doesn't try every magnetic order. There is no spin–orbit, zero-point or thermal term, and no vibrations were calculated. The free atom is in each method's lowest state, which needn't be the real atom's.", "search": "The learned potentials PET-MAD-S v1.6.0 and PET-OMat-S v1.0.0 (with D3) and a third one relaxed 454 random, grown and altered starts, some of them as deep as the lone adatom, and any that split or came within 4.3 Å of its periodic image was dropped. r²SCAN+rVV10 at 450 eV on a 1×1 k-mesh shifted off Γ began to relax 31 of their low structures, and went on with 11, of which 4 had the full settings. A potential also chose some of the relaxations' steps, but every structure here ends on DFT's own forces (at most 0.06 eV/Å, or 0.08 in the other relaxed methods). The lone adatom was relaxed from a structure that another search had found.", "definitions": "A cluster is heaped if an atom sits on top of others, or stands over 1.2 Å above one and clearly further from the slab, so an upright one counts. Any other is called flat, and can be tilted, puckered or even three-dimensional. Either may be a saddle. One under which a bond of the slab has parted counts apart, as reacted. Reactions, alloying and defects weren't searched for. But for their difference, the energies are of the lower of flat and heaped, and a positive binding is a gain.", "known_errors": "This method missed our own marks against measurements. In r²SCAN+rVV10, dimers' binding on metals had a median error of 47% (0.09 eV; always guessing the measured median gives 34%), too strong in 6 of 14, with the right sign in 10 of 11 changes over 0.1 eV. Lone atoms' binding, nearly all on metals, had a median error of 26% (0.53 eV; always guessing the measured median gives 15%), too strong in 21 of 26, with the right sign in 48 of 62 changes over 0.1 eV. Whether the flat cluster of six is the lower gave the observed wetting in 50 of 59 pairs, and wrongly said 'wets' in 9 and 'does not wet' in 0, while guessing that metals alone are wetted gets 50. No nitride, silica or passivated face was among these. A search of twice the effort from another seed, on 25 random pairs of this sort, ended over 0.1 eV lower for 8 of 129 structures and as much higher for 1 (by at most 1.2 eV, or 11% of that one's binding against free atoms). It found 6 forms that the first hadn't, and missed 3. With a denser mesh (and a metal one layer thicker) or a wider sheet, the binding per atom of 12 clusters of four against free atoms moved by at most 0.09 eV (2%). Heaped less flat moved by at most 0.11 eV (10% of its mean size), but for one case whose new search missed the lowest heap, by 2.0 eV.", "doubts": ["Some of these results are doubtful; see the notes after them."], "energies_eV": {"heaped less flat, for the whole cluster (positive if flat is lower)": {"r²SCAN+rVV10": 0.35, "PBEsol": -0.04, "rev-vdW-DF2": -0.01}, "binding per atom, against lone adatoms": {"r²SCAN+rVV10": 0.4, "PBEsol": 0.34, "rev-vdW-DF2": 0.37}, "binding of the last atom, against a lone adatom": {"r²SCAN+rVV10": 0.77, "PBEsol": 0.51, "rev-vdW-DF2": 0.68}, "energy per atom over the bulk metal": {"r²SCAN+rVV10": 2.54, "PBEsol": 2.9, "rev-vdW-DF2": 2.7}, "binding per atom, against free atoms": {"r²SCAN+rVV10": 3.25, "PBEsol": 3.78, "rev-vdW-DF2": 3.41}}, "agreement_on_the_sign": {"heaped less flat, for the whole cluster (positive if flat is lower)": "too close to tell, as a value is within 0.05 eV of zero", "binding per atom, against lone adatoms": "all 3 methods agree"}, "reacted_over_the_lowest_intact_in_r²SCAN+rVV10_eV": -0.31, "structures_in_r²SCAN+rVV10": {"surface_cell_ang": [[11.87, 0.0], [-4.94, 11.03]], "flat": {"shape": "planar", "raised_atoms": 0, "distances_between_neighbours_ang": [2.31, 2.53, 2.72], "each_atom's_nearest_in_the_slab_ang": ["O 2.20", "O 2.20, O 2.24", "O 2.16"], "heights_over_the_clean_slab's_highest_atom_but_H_ang": [0.94, 0.36, 0.8], "largest_move_of_a_slab_atom_but_H_ang": 2.23, "bader_charge_e": 0.11, "atoms'_Hirshfeld_moments_muB": [1.9, 1.4, 1.5], "moment_of_the_cell_muB": 5.0, "highest_filled_and_lowest_empty_level_on_the_mesh_from_the_vacuum_eV": [-4.37, -3.51], "binding_within_the_cluster_lifted_off_and_frozen_eV": 5.45, "binding_of_that_frozen_cluster_to_the_slab_eV": 4.31, "distance_to_its_periodic_image_ang": 9.6, "atoms_from_its_middle_ang": ["Rh -0.91 -0.95 0.24", "Rh -0.45 1.46 -0.34", "Rh 1.36 -0.52 0.10"], "nearest_slab_atoms_ang": ["O 3.18 -1.44 -0.62", "O 0.08 2.03 -2.40", "O -0.92 -1.71 -1.82", "O -0.99 3.56 -0.93", "H -3.11 0.10 -0.88", "Hf 0.41 -0.04 -2.48", "H 3.98 -1.42 -0.08", "H -1.41 4.24 -0.40", "Hf -2.01 2.50 -2.67", "O 2.43 0.60 -2.57", "O 1.53 -1.85 -2.68", "O -3.69 -0.57 -1.29", "H 2.44 -3.50 -0.85", "O -1.70 0.43 -3.28"]}, "heaped": {"shape": "planar", "raised_atoms": 1, "distances_between_neighbours_ang": [2.3, 2.38, 2.61], "each_atom's_nearest_in_the_slab_ang": ["O 2.27, O 2.34, H 2.47", "O 3.22", "O 2.16, O 2.17"], "heights_over_the_clean_slab's_highest_atom_but_H_ang": [0.88, 1.82, 0.51], "largest_move_of_a_slab_atom_but_H_ang": 0.38, "bader_charge_e": 0.13, "atoms'_Hirshfeld_moments_muB": [1.0, 1.5, 0.4], "moment_of_the_cell_muB": 3.0, "highest_filled_and_lowest_empty_level_on_the_mesh_from_the_vacuum_eV": [-4.41, -3.59], "binding_within_the_cluster_lifted_off_and_frozen_eV": 5.64, "binding_of_that_frozen_cluster_to_the_slab_eV": 3.77, "distance_to_its_periodic_image_ang": 9.9, "atoms_from_its_middle_ang": ["Rh 1.38 0.33 -0.19", "Rh -0.65 0.83 0.75", "Rh -0.73 -1.16 -0.56"], "nearest_slab_atoms_ang": ["O -0.50 -2.30 -2.37", "O -2.63 -2.15 -0.90", "O 2.23 -1.17 -1.67", "O 3.28 1.46 -0.97", "H 1.87 -1.90 -1.15", "Hf 0.41 -0.18 -2.68", "H -3.34 -1.75 -0.39", "H 4.05 1.39 -0.41", "Hf -2.54 -1.78 -2.98", "O 1.71 1.35 -3.09", "O -0.65 1.72 -2.35"]}, "reacted": {"shape": "planar", "distances_between_neighbours_ang": [2.42, 2.47, 2.56], "each_atom's_nearest_in_the_slab_ang": ["H 1.62, O 2.17", "O 1.98, O 2.01, H 2.27", "O 2.20, O 2.25, H 2.30"], "heights_over_the_clean_slab's_highest_atom_but_H_ang": [0.79, 0.19, 0.39], "slab_bonds_parted": {"H–O": 1}, "largest_move_of_a_slab_atom_but_H_ang": 2.23, "bader_charge_e": 0.67, "atoms'_Hirshfeld_moments_muB": [0.2, -0.1, 0.8], "moment_of_the_cell_muB": 1.0, "highest_filled_and_lowest_empty_level_on_the_mesh_from_the_vacuum_eV": [-4.67, -3.87], "distance_to_its_periodic_image_ang": 9.7, "atoms_from_its_middle_ang": ["Rh -0.77 -1.11 0.33", "Rh -0.66 1.28 -0.26", "Rh 1.43 -0.18 -0.07"], "nearest_slab_atoms_ang": ["H -0.26 -0.09 1.49", "O -0.20 1.55 -2.17", "O -1.30 3.11 -0.79", "O -1.24 -2.17 -1.50", "O 2.92 -1.77 -0.35", "O 2.14 0.18 -2.17", "Hf 0.06 -0.53 -2.28", "H 3.70 -1.80 0.21", "Hf -2.33 2.14 -2.40", "H -3.44 -0.37 -0.57", "Hf 0.50 3.61 -1.99", "O 1.21 -2.27 -2.41", "O 2.28 2.80 -1.06", "Hf 3.22 -1.64 -2.43", "O -2.00 -0.01 -3.01"]}}, "lone_adatom": {"binding_against_the_free_atom_eV": {"r²SCAN+rVV10": 2.85, "PBEsol": 3.44, "rev-vdW-DF2": 3.05}, "in_r²SCAN+rVV10": {"each_atom's_nearest_in_the_slab_ang": ["O 2.04, O 2.05"], "heights_over_the_clean_slab's_highest_atom_but_H_ang": [0.15], "largest_move_of_a_slab_atom_but_H_ang": 1.06, "bader_charge_e": 0.09, "atoms'_Hirshfeld_moments_muB": [0.9], "moment_of_the_cell_muB": 1.0, "highest_filled_and_lowest_empty_level_on_the_mesh_from_the_vacuum_eV": [-4.7, -3.42]}}, "free_atom's_unpaired_electrons": {"r²SCAN+rVV10": 3.0, "PBEsol": 3.0, "rev-vdW-DF2": 3.0, "HSE06+D3(BJ)": 3.0}, "bulk_metal_cohesive_energy_eV": {"r²SCAN+rVV10": 5.79, "PBEsol": 6.67, "rev-vdW-DF2": 6.11}, "clean_slab_in_r²SCAN+rVV10": {"band_edges_from_the_vacuum_on_a_2x2_mesh_through_Gamma_eV": [-7.01, -2.15]}, "other_runs": "Those of the lone adatom, the clean slab and the other references are in this pair's record of two atoms, and each smaller cluster's in its own.", "notes_on_the_results": {"doubts": ["Under the lone adatom, a slab atom over 4.5 Å away moved by 1.8 Å, so its energy may include a change of the surface itself.", "The lone adatom is only metastable. A separate search found one that stretches or opens a bond of the surface, and is more strongly bound by 0.12 eV in PBEsol (3% of its binding), 0.11 eV in rev-vdW-DF2 (3% of its binding) and 0.18 eV in r²SCAN+rVV10 (6% of its binding).", "With 2 and 3 Rh a reacted structure lies lower in r²SCAN+rVV10, so the intact ones that the energies use are only metastable."]}, "run_times": ["relaxations with a learned potential, and not DFT, 4 runs (129 atoms): 1 to 25 s each on one shared H100.", "search for a cluster's structures on the learned potential PET-MAD-S v1.6.0 (129 atoms): 895 s on 8 vCPUs (AMD EPYC).", "search for a cluster's structures on the learned potential PET-OMat-S v1.0.0 (129 atoms): 572 s on 8 vCPUs (AMD EPYC).", "r²SCAN+rVV10 points of a first look at a cluster, in the DFT code, 13 runs (129 atoms): 299 to 554 s each on 8 vCPUs (AMD EPYC).", "r²SCAN+rVV10 points of a first look at a cluster (first steps chosen on PET-MAD-S v1.6.0, corrected to them), in the DFT code, 4 runs (129 atoms): 317 to 558 s each on 8 vCPUs (AMD EPYC).", "r²SCAN+rVV10 points of a first look at a cluster (first steps chosen on PET-OMat-S v1.0.0, corrected to them), in the DFT code, 5 runs (129 atoms): 486 to 900 s each on 8 vCPUs (AMD EPYC, Intel Xeon).", "r²SCAN+rVV10 points that relax a cluster, in the DFT code, 7 runs (129 atoms): 135 to 708 s each on 8 vCPUs (AMD EPYC, Intel Xeon).", "r²SCAN+rVV10 points that relax a cluster (first steps chosen on PET-MAD-S v1.6.0, corrected to them), in the DFT code, 2 runs (129 atoms): 244 to 1,218 s each on 8 vCPUs (Intel Xeon).", "r²SCAN+rVV10 points that relax a cluster, with the search for lower states, in the DFT code, 4 runs (129 atoms): 1,725 to 3,391 s each on 16 vCPUs (AMD EPYC, Intel Xeon).", "search for a cluster's structures at the lone adatom's depth, on the learned potential PET-MAD-S v1.6.0 (129 atoms): 255 s on 16 vCPUs (AMD EPYC).", "search for a cluster's structures at the lone adatom's depth, on the learned potential PET-OMat-S v1.0.0 (129 atoms): 155 s on 16 vCPUs (Intel Xeon).", "r²SCAN+rVV10 points of a first look at a cluster (first steps chosen on PET-MAD-S v1.6.0, corrected to them), in the DFT code, 4 runs (129 atoms): 36 to 82 s each on one H100.", "r²SCAN+rVV10 points of a first look at a cluster (first steps chosen on PET-OMat-S v1.0.0, corrected to them), in the DFT code, 5 runs (129 atoms): 31 to 48 s each on one H100.", "r²SCAN+rVV10 points that relax a cluster (first steps chosen on PET-OMat-S v1.0.0, corrected to them), in the DFT code, 2 runs (129 atoms): 26 to 112 s each on one H100.", "PBEsol points that relax a cluster, with the search for lower states, in the DFT code, 2 runs (129 atoms): 1,157 to 2,174 s each on 16 vCPUs (AMD EPYC, Intel Xeon).", "rev-vdW-DF2 points that relax a cluster, with the search for lower states, in the DFT code, 2 runs (129 atoms): 920 to 1,797 s each on 16 vCPUs (AMD EPYC, Intel Xeon).", "r²SCAN+rVV10 single points of a cluster lifted off its slab, with the search for lower states, in the DFT code, 2 runs (3 atoms): 206 to 403 s each on 8 vCPUs (AMD EPYC)."]}